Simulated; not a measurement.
{"formula": "Rb3OsH7", "space_group": "P4_2/mnm", "property": "orbital make-up of the electronic states", "method": {"name": "r²SCAN, with Löwdin's projections of the states", "program": "our DFT code", "known_error": "In our tests on 61 crystals, our DFT code and VASP agreed within 0.05 eV on a centre and 1 point on a share nine times in ten, but another choice of orbitals often changes a share by 10 to 60% of itself, and typically moves a centre by 0.1 eV, or by 0.3 for an early metal's d and 0.7 for a metal's p."}, "notes": ["Our DFT code projects the states on free atoms' orbitals, made orthogonal by Löwdin's method, and our own script averages over energy, so counts and shares are approximate.", "A shell's centre is the mean energy of the middle 80% of its filled states, over all its element's atoms, and its marks are the means around their 10% and 90% points. Its count includes its share of the bonds, so a formally empty shell has one too.", "Energies are from the valence-band top, and states are counted down to −12 eV, or −17 for Rb 4p. A shell may have gaps between its marks, so its centre is a mean and needn't be a level. Weight in a distant band can pull a mark far out, and the centre too.", "The shares of the highest filled and the lowest empty state are means over any states that are degenerate with them. Those within 0.3 eV can differ, since a flatter band nearby can outweigh that state.", "These states are calculated without spin–orbit coupling, which would split Os 5d and Rb 4p.", "The remaining notes are on the crystal's structure and ground state.", "The gap in r²SCAN is typically 20 to 30% too narrow, by our tests.", "With spin–orbit coupling a gap in r²SCAN is usually too narrow, so it needn't be nearer the real one than the gap without."], "caution": "Some of these results are doubtful; see the notes after them.", "structure": {"cell": {"a": 11.241, "c": 6.007}, "sites": [["Rb", "4f", 0.1212, 0.1212, 0], ["Rb", "8i", 0.2008, 0.4678, 0], ["Os", "4g", 0.199, 0.801, 0], ["H", "4g", 0.3044, 0.6956, 0], ["H", "8i", 0.0863, 0.6954, 0], ["H", "8j", 0.266, 0.266, 0.239], ["H", "8j", 0.3853, 0.3853, 0.3281]], "relaxed_in": "r²SCAN", "starting_structure": "a guess, made by putting other elements into another crystal's structure, and relaxing or resizing it with learned potentials"}, "values": {"filled_shells": {"Rb 4p": {"electrons_per_atom": 6.0, "centre_eV": -11.45, "lower_mark_eV": -11.7, "upper_mark_eV": -11.2}, "Os 5d": {"electrons_per_atom": 7.3, "centre_eV": -1.76, "lower_mark_eV": -4.0, "upper_mark_eV": 0.0}, "H 1s": {"electrons_per_atom": 1.3, "centre_eV": -3.18, "lower_mark_eV": -6.0, "upper_mark_eV": -1.9}}, "shares_within_0.3_eV_of_the_valence_band_top_percent": {"Os 5d": 95, "H 1s": 1, "the rest": 4}, "shares_within_0.3_eV_of_the_conduction_band_bottom_percent": {"H 1s": 10, "Os 5d": 4, "the rest": 85}, "shares_of_the_highest_filled_state_percent": {"Os 5d": 97, "the rest": 3}, "shares_of_the_lowest_empty_state_percent": {"H 1s": 7, "Os 5d": 3, "the rest": 90}}, "ground_state": {"method": "r²SCAN", "program": "our DFT code", "energy_above_hull_meV_per_atom": 0, "magnetic_order": "none"}, "notes_on_the_results": {"notes": ["The highest energy at which Rb 4p holds most of the states is −11.13 eV, and the next band begins 4.35 eV above that.", "The rest of the states lies in shells that aren't named, such as most elements' outer s, or in no orbital, as between the atoms. At the conduction-band bottom it is so large that the named shells are a poor description. Most metals' empty p shells aren't projected on, so their neighbours' counts and shares take in part of that weight.", "The remaining notes are on the crystal's structure and ground state.", "An estimate puts this formula's other structure higher. It rests on a stored DFT result in our DFT code's r²SCAN+rVV10, shifted by a fit to the scale of our DFT code's r²SCAN. Only the shift depends on a structure that a learned potential relaxed."]}, "run_times": {"this_property": ["Our DFT code, r²SCAN single point with density of states (44 atoms, 36 k-points, 225-point k-mesh for the density of states): 66 s on 16 vCPUs (Intel Xeon)."]}}